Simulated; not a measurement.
{"material": "F-43m BN(100) on P-42₁m AgYTe₂(001)", "family": "junctions of semiconductors and insulators", "design": {"substrate": "AgYTe2", "film": "BN F-43m", "fit": 1}, "method": "One abrupt interface between two stoichiometric slabs in vacuum, at 0 K, with the film strained to the substrate. Indices are on the axes of each space group's standard setting. Each crystal was relaxed beforehand in r²SCAN+rVV10 in VASP. The learned potential PET-MAD ranked its faces and endings, and with D3 chose the arrangement, and but for magnetic metals and some other magnets set the film's thinning and inner displacements and each slab's far face, which DFT holds as they are. r²SCAN+rVV10 in our DFT code (PAW, 480 eV, dipole correction) relaxed up to 6 Å on each side of the interface, and the same atoms of each slab alone, for up to three pairs of endings. The values are those of the pair whose joined cell has the lowest energy in that DFT, once their unlike far faces are allowed for. The joined cells have the same atoms, and what one far face costs more than another is taken from single points of the same method, on slabs as wide as one repeat of the ending, which have those far faces, as the potential relaxed them, under the same top. Band edges are those of the unstrained bulk crystals in HSE06, plus any spin–orbit shift, lined up by the atoms' potentials in each slab's middle, and followed to the interface along any field there. The spin–orbit shifts of AgYTe₂ are from r²SCAN in VASP.", "check_against_measurements": {"summary": "The valence offsets were compared with published measurements on 103 pairs, whatever face was measured, and the conduction offsets on 40, many of them derived from measured gaps. They were 0.91 and 0.93 eV off (root mean square). Half of the valence offsets were within 0.38 eV, but 19 missed by over 1 eV, and the worst by 3.9 eV. Sorted afterwards, those with a face that is said to be made neutral by a partly filled plane, or with a warning of a field, did no better than predicting no change, and those with a gap of over 6 eV were about 1.2 eV off. The work and the dipole are unchecked. About a fifth of the library was added after this comparison: most of its magnets, ordered alloys and semimetals, every crystal of over 24 atoms, and those with Pr, Nd or a noble gas.", "properties": {"valence offset": {"bar": "missed, with a mean error in a change of 0.92 eV, against a bar of 0.35 and 1.76 for predicting no change", "least_change_taken_as_resolved": "0.95 eV"}, "conduction offset": {"bar": "missed, with a mean error in a change of 0.70 eV, against a bar of 0.35 and 1.42 for predicting no change", "least_change_taken_as_resolved": "0.95 eV"}}}, "known_limit": "Our DFT code often warns that a k-mesh, which is shifted off Γ, lacks the crystal's symmetry. For 107 bulk crystals with that warning, the HSE06 gaps were within 0.1 eV of VASP's. Its effect on the slabs is untested.", "warnings": ["Nothing tests how far the two crystals would react in time, or whether this interface could be grown. Other faces, endings or oxygen contents can give very different values."], "caution": "Some of these results are doubtful; see the notes after them.", "substrate": {"formula": "AgYTe2", "space_group": "P-42_1m", "lattice_lengths_A": [7.124, 7.124, 4.634], "face": "(001)", "cells_in_the_ending": 1, "outer_planes_before_relaxing": "Te₂, Y at 0.4 Å, Ag₂ at 1.3 Å, Y at 2.3 Å", "on_the_relaxed_bare_face": "each element's outermost atom lies at a depth of 0.0 Å for Te, 0.9 Å for Y and 1.4 Å for Ag", "hse06_gap_eV": 1.42, "r2scan_rvv10_gap_without_spin_orbit_coupling_eV": 1.08, "spin_orbit_coupling_included": true, "bare_ionisation_energy_eV": 5.09, "bare_electron_affinity_eV": 3.67}, "film": {"formula": "BN", "space_group": "F-43m", "lattice_lengths_A": [3.611, 3.611, 3.611], "face": "(100)", "cells_in_the_ending": 2, "outer_planes_before_relaxing": "B, N₂ at 0.9 Å, B₂ at 1.8 Å, N₂ at 2.7 Å", "on_the_relaxed_bare_face": "each element's outermost atom lies at a depth of 0.0 Å for B and 0.4 Å for N", "note": "The lattice lengths are the unstrained crystal's, and the bare levels the strained film's.", "hse06_gap_eV": 5.79, "r2scan_rvv10_gap_without_spin_orbit_coupling_eV": 4.96, "spin_orbit_coupling_included": false, "bare_ionisation_energy_eV": null, "bare_electron_affinity_eV": null}, "fit": "8 cells of BN(100) on 1 of AgYTe₂(001), in 50.8 Å² and 168 atoms; the film is strained by −1.3% and −1.3% in the plane and +0.7% along its normal", "values": {"valence_offset_eV": null, "conduction_offset_eV": null, "work_of_separation_J_per_m2": null, "shortest_distance_across_A": 2.27, "interface_dipole_eV": null, "alignment": null}, "standard_errors": {}, "definitions": {"valence_offset_eV": "The film's valence edge less the substrate's.", "conduction_offset_eV": "The film's conduction edge less the substrate's.", "work_of_separation_J_per_m2": "The energy to part the interface into two relaxed slabs, with the film still strained.", "shortest_distance_across_A": "The shortest distance between an atom of the substrate and one of the film.", "interface_dipole_eV": "How far joining raises the film's levels against the substrate's, from where a common vacuum level puts them."}, "search": ["AgYTe₂ ends, before relaxing and in one cell of its face, in Te₂, Y at 0.4 Å, Ag₂ at 1.3 Å, Y at 2.3 Å", "BN(100) is made neutral by a partly filled outer plane, and ends, before relaxing and in 2 cells of its face, in B, N₂ at 0.9 Å, B₂ at 1.8 Å, N₂ at 2.7 Å"], "other_endings": null, "bonding": "shortest distance across 2.27 Å (B–Te, the film's atom first); contacts within 1.17 times their covalent radii and 0.7 Å of both atoms' shortest: B–Te 3.9 per nm² at 2.27 Å, N–Y 3.9 per nm² at 2.39 Å, B–Y 2.0 per nm² at 3.07 Å", "structure": {"cell_A": [[7.124, 0.0, 0.0], [0.0, 7.124, 0.0], [0.0, 0.0, 50.4]], "symbols": "Te Te Y Ag Ag Y Te Te Te Te Y Ag Ag Y Te Te Te Te Y Ag Ag Y Te Te Te Te Y Ag Ag Y Te Te Te Te Y Ag Ag Y Te Te B N N B B N N B B N N B B N N B B N N B B N N B B N N B B N N B B N N B B N N B B N N B B N N B B N N B B N N B B N N B B N N B B N N B B N N B B N N B B N N B B N N B B N N B B N N B B N N B B N N B B N N B B N N B B N N B B N N B B N N B B N N B B N N B", "substrate_atoms": 40, "positions_from_the_learned_potential_A": [[2.02, 1.55, 6.85], [5.11, 5.59, 6.84], [7.12, 3.57, 7.7], [0.0, 0.0, 8.21], [3.56, 3.57, 8.2], [3.56, 0.0, 9.01], [1.51, 5.08, 9.68], [5.61, 2.05, 9.67], [2.12, 1.44, 11.54], [5.0, 5.68, 11.54], [0.0, 3.56, 11.93], [0.0, 0.0, 12.86], [3.56, 3.56, 12.86], [3.56, 0.0, 13.8], [1.44, 5.0, 14.19], [5.68, 2.12, 14.19], [2.12, 1.44, 16.17], [5.0, 5.68, 16.17], [0.0, 3.56, 16.56], [0.0, 0.0, 17.5], [3.56, 3.56, 17.5], [3.56, 0.0, 18.44], [1.44, 5.0, 18.82], [5.68, 2.12, 18.82], [2.12, 1.44, 20.81], [5.0, 5.68, 20.81], [0.0, 3.56, 21.2], [0.0, 0.0, 22.13], [3.56, 3.56, 22.13], [3.56, 0.0, 23.07], [1.46, 5.02, 23.41], [5.66, 2.1, 23.41], [2.09, 1.47, 25.48], [4.9, 5.78, 25.6], [7.04, 3.65, 25.62], [0.21, 6.81, 26.44], [3.87, 3.35, 26.44], [3.21, 0.35, 28.32], [1.77, 4.9, 27.69], [5.79, 1.78, 27.69], [6.75, 0.37, 43.56], [2.3, 4.82, 43.16], [0.52, 6.6, 43.16], [3.19, 5.71, 42.25], [1.41, 0.37, 42.25], [2.29, 6.59, 41.34], [0.53, 4.83, 41.34], [6.76, 0.37, 40.42], [1.41, 5.71, 40.42], [2.3, 4.82, 39.53], [0.52, 6.6, 39.53], [3.19, 5.71, 38.62], [1.41, 0.37, 38.62], [2.3, 6.6, 37.71], [0.52, 4.82, 37.71], [6.75, 0.37, 36.8], [1.41, 5.71, 36.8], [2.3, 4.82, 35.89], [0.52, 6.6, 35.89], [6.75, 5.71, 34.98], [1.41, 0.37, 34.98], [2.3, 6.6, 34.08], [0.52, 4.82, 34.08], [6.76, 0.37, 33.18], [1.42, 5.71, 33.18], [2.31, 4.82, 32.27], [0.52, 6.62, 32.27], [6.78, 5.69, 31.38], [1.41, 0.34, 31.33], [2.26, 6.58, 30.37], [0.53, 4.84, 30.55], [1.4, 5.58, 29.78], [3.19, 0.37, 43.56], [5.86, 4.82, 43.16], [4.08, 6.6, 43.16], [6.76, 5.71, 42.25], [4.97, 0.37, 42.25], [5.86, 6.59, 41.34], [4.09, 4.83, 41.34], [3.19, 0.37, 40.42], [4.97, 5.71, 40.42], [5.86, 4.82, 39.53], [4.08, 6.6, 39.53], [6.75, 5.71, 38.62], [4.97, 0.37, 38.62], [5.86, 6.6, 37.71], [4.08, 4.82, 37.71], [3.19, 0.37, 36.8], [4.97, 5.71, 36.8], [5.86, 4.82, 35.89], [4.08, 6.6, 35.89], [3.19, 5.71, 34.98], [4.97, 0.37, 34.98], [5.86, 6.6, 34.08], [4.08, 4.82, 34.08], [3.19, 0.37, 33.17], [4.97, 5.71, 33.17], [5.86, 4.82, 32.29], [4.07, 6.62, 32.24], [3.17, 5.71, 31.33], [4.98, 0.39, 31.33], [5.88, 6.6, 30.44], [4.09, 4.81, 30.44], [5.02, 5.67, 30.07], [6.75, 3.93, 43.56], [2.3, 1.26, 43.16], [0.52, 3.04, 43.16], [3.19, 2.15, 42.25], [1.41, 3.93, 42.25], [2.29, 3.03, 41.34], [0.53, 1.27, 41.34], [6.76, 3.93, 40.42], [1.41, 2.15, 40.42], [2.3, 1.26, 39.53], [0.52, 3.04, 39.53], [3.19, 2.15, 38.62], [1.41, 3.93, 38.62], [2.3, 3.04, 37.71], [0.52, 1.26, 37.71], [6.75, 3.93, 36.8], [1.41, 2.15, 36.8], [2.3, 1.26, 35.89], [0.52, 3.04, 35.89], [6.75, 2.15, 34.98], [1.41, 3.93, 34.98], [2.3, 3.04, 34.08], [0.52, 1.26, 34.08], [6.75, 3.93, 33.19], [1.42, 2.14, 33.17], [2.32, 1.24, 32.24], [0.52, 3.04, 32.29], [6.73, 2.17, 31.38], [1.39, 3.95, 31.38], [2.3, 3.05, 30.45], [0.52, 1.26, 30.45], [1.37, 2.19, 30.08], [3.19, 3.93, 43.56], [5.86, 1.26, 43.16], [4.08, 3.04, 43.16], [6.76, 2.15, 42.25], [4.97, 3.93, 42.25], [5.86, 3.03, 41.34], [4.09, 1.27, 41.34], [3.19, 3.93, 40.42], [4.97, 2.15, 40.42], [5.86, 1.26, 39.53], [4.08, 3.04, 39.53], [6.75, 2.15, 38.62], [4.97, 3.93, 38.62], [5.86, 3.04, 37.71], [4.08, 1.26, 37.71], [3.19, 3.93, 36.8], [4.97, 2.15, 36.8], [5.86, 1.26, 35.89], [4.08, 3.04, 35.89], [3.19, 2.15, 34.98], [4.97, 3.93, 34.98], [5.86, 3.04, 34.08], [4.08, 1.26, 34.08], [3.19, 3.93, 33.18], [4.97, 2.15, 33.18], [5.86, 1.24, 32.27], [4.07, 3.04, 32.27], [3.22, 2.15, 31.33], [4.99, 3.9, 31.38], [5.85, 3.03, 30.55], [4.11, 1.3, 30.37], [5.11, 2.16, 29.78]], "relaxed_positions_A": [[2.02, 1.55, 6.85], [5.11, 5.59, 6.84], [7.12, 3.57, 7.7], [0.0, 0.0, 8.21], [3.56, 3.57, 8.2], [3.56, 0.0, 9.01], [1.51, 5.08, 9.68], [5.61, 2.05, 9.67], [2.12, 1.44, 11.54], [5.0, 5.68, 11.54], [0.0, 3.56, 11.93], [0.0, 0.0, 12.86], [3.56, 3.56, 12.86], [3.56, 0.0, 13.8], [1.44, 5.0, 14.19], [5.68, 2.12, 14.19], [2.12, 1.44, 16.17], [5.0, 5.68, 16.17], [0.0, 3.56, 16.56], [0.0, 0.0, 17.5], [3.56, 3.56, 17.5], [3.56, 0.0, 18.44], [1.44, 5.0, 18.82], [5.68, 2.12, 18.82], [2.12, 1.44, 20.81], [5.0, 5.68, 20.81], [0.0, 3.56, 21.2], [0.0, 0.0, 22.13], [3.56, 3.56, 22.13], [3.56, 0.0, 23.07], [1.47, 5.01, 23.43], [5.68, 2.09, 23.43], [2.12, 1.44, 25.55], [5.0, 5.69, 25.38], [7.09, 3.59, 25.68], [0.13, 6.82, 26.51], [3.87, 3.44, 26.51], [3.12, 0.44, 28.5], [1.77, 4.98, 27.75], [5.7, 1.79, 27.75], [6.74, 0.38, 43.69], [2.29, 4.83, 43.29], [0.51, 6.61, 43.29], [3.18, 5.72, 42.38], [1.4, 0.38, 42.38], [2.28, 6.61, 41.47], [0.52, 4.84, 41.47], [6.75, 0.38, 40.56], [1.4, 5.72, 40.55], [2.29, 4.83, 39.66], [0.51, 6.61, 39.66], [3.18, 5.72, 38.75], [1.4, 0.38, 38.75], [2.29, 6.61, 37.84], [0.51, 4.83, 37.84], [6.74, 0.38, 36.93], [1.4, 5.72, 36.93], [2.29, 4.83, 36.02], [0.51, 6.61, 36.02], [6.74, 5.72, 35.11], [1.4, 0.38, 35.11], [2.29, 6.61, 34.21], [0.51, 4.83, 34.21], [6.74, 0.38, 33.3], [1.4, 5.73, 33.3], [2.3, 4.83, 32.39], [0.51, 6.63, 32.4], [6.78, 5.71, 31.5], [1.4, 0.36, 31.46], [2.25, 6.59, 30.49], [0.51, 4.85, 30.64], [1.4, 5.59, 29.9], [3.18, 0.38, 43.69], [5.85, 4.83, 43.29], [4.07, 6.61, 43.29], [6.75, 5.72, 42.38], [4.96, 0.38, 42.38], [5.85, 6.61, 41.47], [4.08, 4.84, 41.47], [3.18, 0.38, 40.56], [4.96, 5.72, 40.55], [5.85, 4.83, 39.66], [4.07, 6.61, 39.66], [6.74, 5.72, 38.75], [4.96, 0.38, 38.75], [5.85, 6.61, 37.84], [4.07, 4.83, 37.84], [3.18, 0.38, 36.93], [4.96, 5.72, 36.93], [5.85, 4.83, 36.02], [4.07, 6.61, 36.02], [3.18, 5.72, 35.11], [4.96, 0.38, 35.11], [5.85, 6.61, 34.21], [4.07, 4.83, 34.21], [3.18, 0.38, 33.29], [4.96, 5.72, 33.3], [5.86, 4.83, 32.41], [4.06, 6.63, 32.37], [3.17, 5.72, 31.45], [4.96, 0.39, 31.45], [5.86, 6.61, 30.56], [4.08, 4.82, 30.56], [5.05, 5.64, 30.18], [6.74, 3.94, 43.69], [2.29, 1.27, 43.29], [0.51, 3.05, 43.29], [3.18, 2.16, 42.38], [1.4, 3.94, 42.38], [2.28, 3.04, 41.47], [0.52, 1.28, 41.47], [6.75, 3.94, 40.56], [1.4, 2.16, 40.55], [2.29, 1.27, 39.66], [0.51, 3.05, 39.66], [3.18, 2.16, 38.75], [1.4, 3.94, 38.75], [2.29, 3.05, 37.84], [0.51, 1.27, 37.84], [6.74, 3.94, 36.93], [1.4, 2.16, 36.93], [2.29, 1.27, 36.02], [0.51, 3.05, 36.02], [6.74, 2.16, 35.11], [1.4, 3.94, 35.11], [2.29, 3.05, 34.21], [0.51, 1.27, 34.21], [6.74, 3.94, 33.31], [1.4, 2.16, 33.3], [2.3, 1.26, 32.37], [0.5, 3.05, 32.41], [6.71, 2.18, 31.5], [1.38, 3.97, 31.5], [2.29, 3.05, 30.56], [0.51, 1.27, 30.56], [1.31, 2.25, 30.2], [3.18, 3.94, 43.69], [5.85, 1.27, 43.29], [4.07, 3.05, 43.29], [6.75, 2.16, 42.38], [4.96, 3.94, 42.38], [5.85, 3.04, 41.47], [4.08, 1.28, 41.47], [3.18, 3.94, 40.56], [4.96, 2.16, 40.55], [5.85, 1.27, 39.66], [4.07, 3.05, 39.66], [6.74, 2.16, 38.75], [4.96, 3.94, 38.75], [5.85, 3.05, 37.84], [4.07, 1.27, 37.84], [3.18, 3.94, 36.93], [4.96, 2.16, 36.93], [5.85, 1.27, 36.02], [4.07, 3.05, 36.02], [3.18, 2.16, 35.11], [4.96, 3.94, 35.11], [5.85, 3.05, 34.21], [4.07, 1.27, 34.21], [3.18, 3.94, 33.3], [4.96, 2.16, 33.3], [5.85, 1.26, 32.39], [4.06, 3.05, 32.4], [3.2, 2.16, 31.46], [4.98, 3.91, 31.5], [5.84, 3.05, 30.64], [4.1, 1.32, 30.49], [5.09, 2.16, 29.9]], "largest_force_eV_per_A": 0.095}, "notes_on_the_results": {"warnings": ["BN's bare levels, and so the dipole, are those of its partly filled plane, and may be far from a real surface's. So may the line-up, where the crystals hardly bond.", "The comparison with measurements ranked the pairs of endings by their works of separation less the learned potential's costs of cutting their faces, and wasn't repeated with this ranking."], "why_null": "Values of bare_ionisation_energy_eV, bare_electron_affinity_eV, valence_offset_eV, conduction_offset_eV, work_of_separation_J_per_m2, interface_dipole_eV, alignment and other_endings that aren't known to be sound are left out."}, "run_times": ["structure search with the learned potential PET-MAD and D3 (168 atoms): 689 s on 16 vCPUs (AMD EPYC).", "r²SCAN+rVV10 potentials and edges of a bulk crystal in our DFT code, 2 runs (2 to 8 atoms): 5 to 6 s each on 16 vCPUs (AMD EPYC).", "HSE06 band edges of a bulk crystal in our DFT code, 2 runs (2 to 8 atoms): 6 to 19 s each on 16 vCPUs (AMD EPYC).", "r²SCAN+rVV10 relaxation of a slab in our DFT code, 5 runs (40 to 168 atoms): 24 to 659 s each on 16 vCPUs (AMD EPYC, Intel Xeon).", "r²SCAN+rVV10 single point of a slab in our DFT code, 5 runs (40 to 168 atoms): 28 to 246 s each on 16 vCPUs (AMD EPYC, Intel Xeon).", "r²SCAN+rVV10 single points of two or three slabs that differ in their far faces, for the ranking, in our DFT code (32 to 36 atoms): 25 s on 16 vCPUs (Intel Xeon).", "HSE06 band edges of AgYTe₂, at listed points and over the zone, in our DFT code (8 atoms): 19 s on 16 vCPUs (AMD EPYC).", "HSE06 band edges of BN, at listed points and over the zone, in our DFT code (2 atoms): 7 s on 16 vCPUs (AMD EPYC)."]}